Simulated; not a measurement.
{"formula": "BaLaAgSi3", "space_group": "Fmmm", "property": "plasma frequency and Fermi velocity", "method": {"name": "r²SCAN", "program": "The DFT code and BoltzTraP2 26.3.1", "known_error": "In our tests on 28 metals, its plasma frequencies missed the measured ones by 13% in the median and were mostly too high, most of all in the magnets Fe and FeSn, at 1.7 and 2.6 times the measured."}, "notes": ["BoltzTraP2 interpolated the bands from 320 irreducible k-points. The sums over the Fermi surface are at 300 K, without spin–orbit coupling. The plasma frequency is Drude's, unscreened. All electrons are taken to have one mean free path λ, which isn't calculated. Correlations that make electrons heavier are left out."], "values": {"plasma_frequency_eV": 2.37, "rms_fermi_velocity_1e5_m_per_s": 3.1, "resistivity_times_mean_free_path_1e-16_ohm_m2": 29.8, "lowest_plasma_frequency_eV": 1.8, "highest_plasma_frequency_eV": 2.66, "resistivity_times_mean_free_path_along_best_axis_1e-16_ohm_m2": 24.2, "resistivity_times_mean_free_path_along_worst_axis_1e-16_ohm_m2": 44.3}, "structure": {"cell": {"a": 8.46, "b": 9.279, "c": 14.944}, "sites": [["Ba", "8f", 0.25, 0.25, 0.25], ["La", "8h", 0, 0.2395, 0], ["Ag", "8i", 0, 0, 0.3354], ["Si", "8i", 0, 0, 0.1568], ["Si", "16n", 0.2446, 0, 0.0782]], "relaxed_in": "r²SCAN", "starting_structure": "a guess, made by putting other elements into a known structure and scaling its cell"}, "ground_state": {"method": "r²SCAN", "program": "dft", "energy_above_hull_meV_per_atom": 26, "magnetic_order": "none"}, "notes_on_the_results": {"notes": ["The plasma frequency is 2.66 eV along a, 2.57 along c and 1.80 along b, with a root mean square of 2.37. On their own k-mesh, these sums have 0.55 states per eV and atom at the Fermi level.", "The resistivity times λ is 24.2 × 10⁻¹⁶ Ω m² along a, 27.2 along c and 44.3 along b, with a harmonic mean of 29.8."]}, "run_times": {"this_property": ["r²SCAN single point with band energies, 5 runs (12 atoms, 189 k-points): from 11 s (bands at 54 k-points) to 40 s (bands at 320 k-points) on 16 vCPUs (AMD EPYC), summing to 2.1 min.", "BoltzTraP2, band interpolation and Boltzmann transport, 3 runs (12 atoms, 4 bands): from 2 s (54 irreducible k-points) to 3 s (320 irreducible k-points) on 4 vCPUs (AMD EPYC), summing to 7 s.", "Together these used 34 vCPU-minutes."]}}